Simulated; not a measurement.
{"formula": "Ca2YSbO6", "space_group": "Pc", "property": "phonon spectrum", "method": {"name": "harmonic phonons by finite displacements in r²SCAN", "program": "The DFT code for the forces and phonopy 4.13 for the interpolation, with our own scripts for the force constants and sums", "known_error": "In our tests of r²SCAN on insulators without moments, the highest optical frequency at Γ, without any longitudinal shift, was typically 1.3% from the measured one (91 crystals) and the entropy at 298 K 1.2% (62), with nine in ten within about 6 and 4%, but one soft polar mode was 30% too low."}, "notes": ["The force constants are from frozen waves at 8 distinct wavevectors, on a superlattice that is at least 11 Å across.", "The LO–TO splitting is from Born charges and ε∞ found by perturbation theory with r²SCAN.", "The optical frequencies at Γ are without the shift of the longitudinal modes.", "The sums over the modes are given whether or not the crystal survives to each temperature, and leave out anharmonicity and thermal expansion.", "An instability between the calculated wavevectors could be missed, as could a weak one to a uniform strain.", "The Debye temperature is that of a Debye spectrum with the same mean frequency, and can lie far from the usual one, which rests on the sound waves.", "The dispersion's lines are in the reciprocal axes of the conventional cell, and run from Γ up to the wave that doubles the primitive cell. A point with * is interpolated, which is least sure for the lowest branches, and can make a real mode imaginary. At ζ = 0 the longitudinal modes have their shift for that direction.", "Wavevectors q are in the reciprocal axes of the conventional cell.", "The values leave out spin–orbit coupling.", "The remaining notes are on the crystal's structure and ground state.", "The gap in r²SCAN is typically 20 to 30% too narrow, by our tests."], "structure": {"cell": {"a": 5.541, "b": 5.836, "c": 9.735, "beta": 124.14}, "sites": [["Ca", "2a", 0, 0.198, 0], ["Ca", "2a", 0.2304, 0.245, 0.7466], ["Y", "2a", 0.4531, 0.3133, 0.4886], ["Sb", "2a", 0.7325, 0.2456, 0.2478], ["O", "2a", 0.0873, 0.0751, 0.3083], ["O", "2a", 0.393, 0.4288, 0.1975], ["O", "2a", 0.5012, 0.046, 0.6716], ["O", "2a", 0.6217, 0.318, 0.0194], ["O", "2a", 0.8208, 0.1857, 0.4749], ["O", "2a", 0.9948, 0.4793, 0.8285]], "relaxed_in": "r²SCAN", "starting_structure": "a guess, made by putting other elements into another crystal's structure, and relaxing or resizing it with learned potentials"}, "values": {"has_imaginary_modes": false, "highest_frequency_cm-1": 714, "optical_frequencies_at_gamma_cm-1": [70, 85, 102, 118, 137, 147, 150, 155, 168, 175, 178, 182, 199, 205, 211, 220, 228, 235, 237, 256, 264, 272, 275, 287, 289, 298, 303, 308, 317, 331, 332, 337, 372, 380, 384, 393, 408, 409, 431, 433, 450, 451, 480, 481, 505, 523, 549, 557, 576, 579, 588, 589, 617, 637, 640, 688, 692], "highest_longitudinal_frequency_at_gamma_cm-1": 714, "frequencies_at_zone_boundary_cm-1": {"q = (1/2, 0, 0)": [25, 77, 83, 104, 110, 116, 122, 128, 132, 138, 147, 166, 166, 173, 186, 187, 198, 204, 224, 232, 233, 236, 242, 259, 270, 276, 278, 299, 309, 314, 316, 319, 327, 335, 336, 357, 396, 401, 407, 413, 415, 423, 433, 438, 480, 486, 490, 519, 527, 554, 560, 566, 588, 594, 599, 600, 678, 688, 697, 701], "q = (1/2, 1/2, 1/2)": [63, 63, 90, 90, 116, 116, 135, 135, 148, 148, 154, 154, 169, 169, 180, 180, 186, 186, 213, 213, 231, 231, 239, 239, 268, 268, 279, 279, 312, 312, 330, 330, 345, 345, 369, 369, 395, 395, 411, 411, 425, 425, 437, 437, 466, 466, 507, 507, 557, 557, 577, 577, 601, 601, 624, 624, 638, 638, 696, 696], "q = (1/2, 1/2, 0)": [64, 97, 102, 104, 108, 111, 136, 136, 142, 142, 148, 155, 164, 165, 177, 179, 181, 192, 200, 206, 234, 238, 249, 252, 261, 267, 284, 288, 309, 309, 339, 341, 342, 349, 361, 361, 394, 394, 400, 413, 421, 422, 435, 439, 462, 479, 491, 517, 548, 560, 574, 581, 590, 601, 629, 629, 639, 642, 697, 697], "q = (0, 1/2, 0)": [68, 80, 84, 88, 106, 121, 124, 132, 140, 144, 153, 158, 167, 173, 188, 191, 204, 208, 216, 222, 230, 242, 263, 265, 267, 278, 290, 292, 300, 302, 304, 319, 331, 349, 358, 361, 387, 393, 404, 407, 420, 428, 428, 449, 469, 477, 497, 510, 545, 558, 565, 570, 577, 589, 610, 619, 672, 680, 699, 703], "q = (0, 0, 1/2)": [69, 69, 74, 74, 91, 91, 114, 114, 147, 147, 169, 169, 184, 184, 198, 198, 216, 216, 224, 224, 231, 231, 248, 248, 273, 273, 288, 288, 309, 309, 321, 321, 334, 334, 352, 352, 389, 389, 407, 407, 434, 434, 446, 446, 476, 476, 502, 502, 536, 536, 559, 559, 589, 589, 629, 629, 659, 659, 692, 692], "q = (1/2, 0, 1/2)": [69, 69, 92, 92, 103, 103, 124, 124, 132, 132, 148, 148, 182, 182, 186, 186, 201, 201, 217, 217, 243, 243, 258, 258, 268, 268, 291, 291, 302, 302, 322, 322, 337, 337, 344, 344, 394, 394, 408, 408, 423, 423, 433, 433, 482, 482, 509, 509, 549, 549, 563, 563, 586, 586, 599, 599, 680, 680, 701, 701], "q = (0, 1/2, 1/2)": [72, 72, 85, 85, 104, 104, 129, 129, 145, 145, 155, 155, 180, 180, 196, 196, 209, 209, 218, 218, 239, 239, 260, 260, 279, 279, 290, 290, 300, 300, 310, 310, 335, 335, 360, 360, 394, 394, 403, 403, 420, 420, 441, 441, 478, 478, 503, 503, 539, 539, 570, 570, 579, 579, 619, 619, 682, 682, 697, 697]}, "dispersion_cm-1": {"(ζ, 0, 0)": {"ζ = 0": [0, 0, 0, 72, 85, 106, 118, 137, 147, 150, 155, 170, 175, 178, 183, 205, 211, 220, 220, 228, 235, 245, 256, 266, 272, 281, 289, 298, 300, 303, 308, 321, 331, 334, 337, 375, 380, 385, 405, 408, 428, 433, 443, 450, 480, 481, 505, 522, 531, 550, 557, 579, 579, 588, 593, 617, 640, 687, 692, 712], "ζ = 1/4*": [44, 61, 69, 94, 104, 115, 119, 121, 137, 144, 156, 158, 170, 178, 186, 191, 197, 201, 216, 224, 234, 250, 251, 266, 275, 281, 291, 295, 300, 311, 315, 323, 329, 332, 341, 363, 386, 392, 406, 407, 422, 431, 437, 439, 481, 481, 501, 524, 527, 555, 556, 571, 583, 594, 596, 608, 660, 688, 693, 706], "ζ = 1/2": [25, 77, 83, 104, 110, 116, 122, 128, 132, 138, 147, 166, 166, 173, 186, 187, 198, 204, 224, 232, 233, 236, 242, 259, 270, 276, 278, 299, 309, 314, 316, 319, 327, 335, 336, 357, 396, 401, 407, 413, 415, 423, 433, 438, 480, 486, 490, 519, 527, 554, 560, 566, 588, 594, 599, 600, 678, 688, 697, 701]}, "(0, ζ, 0)": {"ζ = 0": [0, 0, 0, 70, 91, 102, 118, 142, 147, 150, 155, 168, 175, 181, 182, 199, 210, 212, 220, 235, 237, 240, 256, 264, 273, 275, 287, 292, 303, 303, 310, 317, 332, 333, 347, 372, 384, 393, 406, 409, 417, 431, 448, 451, 473, 481, 502, 509, 523, 549, 558, 576, 581, 589, 615, 636, 637, 687, 692, 712], "ζ = 1/4*": [50, 55, 74, 94, 103, 107, 111, 137, 140, 145, 154, 160, 167, 179, 190, 198, 199, 205, 224, 227, 241, 244, 251, 253, 266, 282, 292, 296, 300, 306, 308, 322, 332, 343, 351, 362, 386, 395, 404, 406, 418, 429, 439, 450, 473, 476, 501, 506, 535, 554, 566, 571, 578, 591, 606, 628, 655, 686, 695, 708], "ζ = 1/2": [68, 80, 84, 88, 106, 121, 124, 132, 140, 144, 153, 158, 167, 173, 188, 191, 204, 208, 216, 222, 230, 242, 263, 265, 267, 278, 290, 292, 300, 302, 304, 319, 331, 349, 358, 361, 387, 393, 404, 407, 420, 428, 428, 449, 469, 477, 497, 510, 545, 558, 565, 570, 577, 589, 610, 619, 672, 680, 699, 703]}, "(0, 0, ζ)": {"ζ = 0": [0, 0, 0, 85, 92, 118, 122, 137, 149, 150, 160, 173, 175, 178, 186, 205, 206, 211, 220, 228, 235, 255, 258, 264, 272, 275, 289, 296, 298, 303, 308, 322, 331, 335, 337, 372, 380, 391, 408, 409, 430, 433, 445, 450, 473, 480, 497, 505, 524, 551, 557, 579, 588, 589, 617, 629, 640, 675, 690, 692], "ζ = 1/4*": [36, 40, 63, 86, 91, 96, 114, 135, 139, 158, 166, 172, 176, 188, 191, 201, 207, 209, 216, 229, 236, 245, 249, 260, 272, 276, 288, 292, 301, 306, 316, 324, 332, 334, 340, 366, 383, 391, 407, 409, 431, 434, 446, 448, 474, 479, 498, 505, 527, 550, 553, 570, 588, 589, 625, 629, 645, 671, 691, 692], "ζ = 1/2": [69, 69, 74, 74, 91, 91, 114, 114, 147, 147, 169, 169, 184, 184, 198, 198, 216, 216, 224, 224, 231, 231, 248, 248, 273, 273, 288, 288, 309, 309, 321, 321, 334, 334, 352, 352, 389, 389, 407, 407, 434, 434, 446, 446, 476, 476, 502, 502, 536, 536, 559, 559, 589, 589, 629, 629, 659, 659, 692, 692]}}, "density_of_states": {"bin_width_cm-1": 40, "percent_of_modes": [0, 3, 7, 8, 9, 8, 8, 8, 8, 4, 9, 4, 4, 4, 7, 3, 2, 4]}, "mean_frequency_cm-1": 339, "mean_frequency_by_element_cm-1": {"Ca": 233, "Y": 176, "Sb": 244, "O": 417}, "debye_temperature_of_the_mean_frequency_K": 650, "widest_gap_cm-1": 11, "branch_groups": [{"branches": 44, "range_cm-1": [0, 451], "kinetic_energy_percent": {"O": 48, "Ca": 27, "Y": 13, "Sb": 12}}, {"branches": 16, "range_cm-1": [462, 714], "kinetic_energy_percent": {"O": 94}}], "zero_point_energy_meV_per_atom": 63.0, "vibrational_free_energy_meV_per_atom": {"50 K": 63, "100 K": 61, "200 K": 52, "298 K": 35, "600 K": -53, "1000 K": -227}, "vibrational_entropy_J_per_K_mol_atoms": {"50 K": 1.2, "100 K": 4.8, "200 K": 12.9, "298 K": 20.0, "600 K": 35.2, "1000 K": 47.4}, "isochoric_heat_capacity_J_per_K_mol_atoms": {"50 K": 2.8, "100 K": 8.0, "200 K": 15.7, "298 K": 19.5, "600 K": 23.3, "1000 K": 24.3}, "isochoric_specific_heat_at_298_K_J_per_g_K": 0.505, "mean_on_site_force_constant_N_per_m": {"Ca": 150, "Y": 217, "Sb": 601, "O": 191}, "rms_displacement_along_one_axis_at_298_K_Å": {"Ca": 0.082, "Y": 0.08, "Sb": 0.056, "O": 0.094}, "rms_displacement_along_one_axis_at_0_K_Å": {"Ca": 0.047, "Y": 0.038, "Sb": 0.029, "O": 0.059}, "rms_displacement_by_axis_at_298_K_Å": {"Ca": {"a": 0.082, "b": 0.074, "c": 0.085}, "Y": {"a": 0.081, "b": 0.07, "c": 0.096}, "Sb": {"a": 0.056, "b": 0.054, "c": 0.059}, "O": {"a": 0.092, "b": 0.088, "c": 0.103}}}, "ground_state": {"method": "r²SCAN", "program": "dft", "energy_above_hull_meV_per_atom": 13, "magnetic_order": "none"}, "notes_on_the_results": {"notes": ["The zone's boundary is listed only where a wave doubles the cell. The softest mode there has 49% of its kinetic energy on O, 35% on Y and 15% on Ca. O moves furthest.", "The remaining notes are on the crystal's structure and ground state.", "The crystal lies 13 meV per atom above another structure of this formula, one from our own calculations in space group P2_1/c."]}, "run_times": {"this_property": ["r²SCAN single point, 61 runs (20 atoms, 32 k-points): 11 to 32 s each on 4 vCPUs, summing to 21 min.", "r²SCAN single point, 210 runs (40 atoms, 16 k-points): 6 to 33 s each on 16 vCPUs, summing to 43 min.", "r²SCAN DFPT permittivity and Born charges with their ground state (20 atoms, 36 k-points, further k-points of its own for the field's response): 15 s on 16 vCPUs (AMD EPYC).", "phonopy, phonon spectrum and thermal properties from given force constants (20 atoms): 6 s on 4 vCPUs (AMD EPYC).", "phonopy, phonon density of states from given force constants (20 atoms): 3 s on 4 vCPUs (AMD EPYC).", "phonopy, phonon dispersion from given force constants (20 atoms): 2 s on 4 vCPUs (AMD EPYC).", "Together these used 13 vCPU-hours."]}}